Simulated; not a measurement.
{"formula": "Ra2CmSbO6", "space_group": "Fm-3m", "property": "effective masses", "method": {"name": "r²SCAN without spin–orbit coupling or phonons, as the bare bands' conductivity masses, averaged over each edge's carriers at 300 K", "program": "The DFT code and BoltzTraP2 26.3.1", "known_error": "We have no test on magnets or on f bands, whose masses depend strongly on the functional."}, "notes": ["The distance to the next band is the least at one k-point, among the states within 0.1 eV of the edge.", "The masses are averaged over magnetic domains.", "The moments are held in their order, which a real crystal may have lost at 300 K. Another order, even of nearly the same energy, can halve or double a heavy mass.", "In reality an actinide's 5f bands are much changed by spin–orbit coupling and by correlation, which are left out, so the figures for any edge that is made of them are only a rough guide.", "The remaining notes are on the crystal's structure and ground state.", "Nearly all the compounds of Cm and Ra from which the hull is built are copies of like elements' compounds, so a missing competing phase is likelier than usual.", "The gap in r²SCAN is typically 20 to 30% too narrow, by our tests.", "With spin–orbit coupling a gap in r²SCAN is usually too narrow, so it needn't be nearer the real one than the gap without.", "r²SCAN can choose the wrong magnetic order, or give one to a crystal that really has none."], "structure": {"cell": {"a": 8.645}, "sites": [["Ra", "8c", 0.25, 0.25, 0.25], ["Cm", "4a", 0, 0, 0], ["Sb", "4b", 0.5, 0.5, 0.5], ["O", "24e", 0.2681, 0, 0]], "relaxed_in": "r²SCAN", "starting_structure": "a guess, made by putting other elements into another crystal's structure, with its cell estimated from like compounds, by learned potentials and a fit to DFT's volumes"}, "values": {"electron_mass_mₑ": 0.34, "electron_density_of_states_mass_mₑ": 0.33, "effective_density_of_conduction_states_at_300_K_per_cm3": 4.8e+18, "distance_to_the_next_conduction_band_of_its_spin_eV": 0.73, "hole_mass_mₑ": 1.5, "hole_density_of_states_mass_mₑ": 4.1, "effective_density_of_valence_states_at_300_K_per_cm3": 2.1e+20, "distance_to_the_next_valence_band_of_its_spin_eV": 0.16}, "ground_state": {"method": "r²SCAN", "program": "dft", "energy_above_hull_meV_per_atom": 0, "magnetic_order": "antiferromagnetic"}, "notes_on_the_results": {"notes": ["The magnetic cell is twice as large as the crystal's primitive cell. That folds the bands, so the next band can be the same one, brought from another wavevector.", "The remaining notes are on the crystal's structure and ground state.", "The crystal's relaxation began in space group R-3 with 10 atoms in the primitive cell, and ended within 0.03 Å of the higher symmetry of space group Fm-3m."]}, "run_times": {"this_property": ["r²SCAN single point with band energies, 6 runs (20 atoms, 108 k-points, spin-polarised): from 52 s (bands at 48 k-points) to 3.2 min (bands at 320 k-points) on 16 vCPUs (Intel Xeon), summing to 14 min.", "BoltzTraP2, band interpolation and Boltzmann transport (20 atoms, 8 bands, 629 irreducible k-points): 17 s on 4 vCPUs (AMD EPYC).", "Together these used 3.7 vCPU-hours."]}}